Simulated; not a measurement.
{"formula": "Fr2RbF3", "space_group": "Immm", "property": "orbital make-up of the electronic states", "method": {"name": "r²SCAN, with Löwdin's projections of the states", "program": "our DFT code", "known_error": "In our tests on 61 crystals, our DFT code and VASP agreed within 0.05 eV on a centre and 1 point on a share nine times in ten, but another choice of orbitals often changes a share by 10 to 60% of itself, and typically moves a centre by 0.1 eV, or by 0.3 for an early metal's d and 0.7 for a metal's p."}, "notes": ["Our DFT code projects the states on free atoms' orbitals, made orthogonal by Löwdin's method, and our own script averages over energy, so counts and shares are approximate.", "A shell's centre is the mean energy of the middle 80% of its filled states, over all its element's atoms, and its marks are the means around their 10% and 90% points. Its count includes its share of the bonds, so a formally empty shell has one too.", "What a shell has below the lowest energy that is counted, as in the 2s bands of N, O and F, is left out, so its count can be short.", "Energies are from the valence-band top, and states are counted down to −12 eV, or −17 for Rb 4p. A shell may have gaps between its marks, so its centre is a mean and needn't be a level. Weight in a distant band can pull a mark far out, and the centre too.", "The shares of the highest filled and the lowest empty state are means over any states that are degenerate with them. Those within 0.3 eV can differ, since a flatter band nearby can outweigh that state.", "These states are calculated without spin–orbit coupling, which would split Rb 4p.", "The remaining notes are on the crystal's structure and ground state.", "Nearly all the compounds of Fr from which the hull is built are copies of like elements' compounds, so a missing competing phase is likelier than usual.", "The gap of a halide in r²SCAN is typically 25 to 35% too narrow, by our tests.", "With spin–orbit coupling a gap in r²SCAN is usually too narrow, so it needn't be nearer the real one than the gap without."], "caution": "Some of these results are doubtful; see the notes after them.", "structure": {"cell": {"a": 4.221, "b": 6.008, "c": 12.767}, "sites": [["Fr", "4i", 0, 0, 0.3324], ["Rb", "2a", 0, 0, 0], ["F", "2d", 0.5, 0, 0.5], ["F", "4j", 0.5, 0, 0.1497]], "relaxed_in": "r²SCAN", "starting_structure": "a guess, made by putting other elements into another crystal's structure, with its cell estimated from like compounds, by learned potentials and a fit to DFT's volumes"}, "values": {"filled_shells": {"Rb 4p": {"electrons_per_atom": 6.0, "centre_eV": -7.98, "lower_mark_eV": -8.1, "upper_mark_eV": -7.8}, "F 2p": {"electrons_per_atom": 5.8, "centre_eV": -0.61, "lower_mark_eV": -1.3, "upper_mark_eV": -0.2}}, "shares_within_0.3_eV_of_the_valence_band_top_percent": {"F 2p": 90, "the rest": 10}, "shares_within_0.3_eV_of_the_conduction_band_bottom_percent": {"F 2p": 1, "the rest": 99}, "shares_of_the_highest_filled_state_percent": {"F 2p": 89, "the rest": 11}, "shares_of_the_lowest_empty_state_percent": {"the rest": 100}}, "ground_state": {"method": "r²SCAN", "program": "our DFT code", "energy_above_hull_meV_per_atom": 12, "magnetic_order": "none"}, "notes_on_the_results": {"notes": ["The highest energy at which Rb 4p holds most of the states is −7.78 eV, and the next band begins 2.40 eV above that.", "The rest of the states lies in shells that aren't named, such as most elements' outer s, or in no orbital, as between the atoms. At the conduction-band bottom it is so large that the named shells are a poor description. Most metals' empty p shells aren't projected on, so their neighbours' counts and shares take in part of that weight."]}, "run_times": {"this_property": ["Our DFT code, r²SCAN single point with density of states (6 atoms, 6×6×6 k-mesh, 14×14×14 k-mesh for the density of states): 24 s on 16 vCPUs (Intel Xeon)."]}}